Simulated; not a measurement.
{"series": "Reactions with AlH3 in the gas: exchange of ligands, by its Al–H, at a precursor's F", "what_changes": "the precursor, which may be a fragment of one or the product of its earlier exchanges, and may never have been made", "about": "These values are gathered from the members' own records, and the series may have further members that aren't given here. A pair of members is compared in the methods that have both. The methods disagree on it if two put it in opposite orders, each by more than any stated margin, and it's otherwise too close to tell if one is within that margin. Signs are counted likewise. A percentage is null where the mean size is within the margin. Agreement between methods doesn't show that they're right.", "quantities": [{"quantity": "the reaction's enthalpy at 298 K, in kJ/mol", "methods_and_checks": ["Single points in def2-TZVPD in PySCF, on ωB97X-D3(BJ) structures (or in a few cases ωB97X-V's) that the learned potential OrbMol-v2 proposed, with harmonic thermal terms. Each is one reaction of free molecules in the gas, which was listed by rule, and the pair may react faster in another way. Against measurements on small molecules, ωB97M-V missed three of our five marks. Its reaction enthalpies are off by 7 kJ/mol on average (8%) in 27 cases with no transition metal, which passed, and by 20 (24%) in 14 with one, which missed. Its 16 rates of abstraction are off threefold on average, which passed. Its 12 other rates are off twentyfold, and their changes between like cases by 106%, which missed. The worst are its only two of transition metals: Ti(NMe2)4 with NH3 is ten million times too slow, for no known reason, and Fe(CO)4 with H2, which changes spin, 20,000 times too fast. Its 20 activation energies are off by 7 kJ/mol (42%), which missed. In that order CCSD(T), which lacks that Ti case, is off by 6%, 16%, elevenfold, eightfold and 21%. Four more cases have no calculated rate. Nearly all the rates are of silanes and germanes, and none is of Mo, W, Ru, Rh or Ir, nor of an exchange between centres, a silylation, an addition to an oxo or a transfer of O."], "members": [{"member": "AlF3 + AlH3 → AlHF2 + AlH2F", "note": "Its own record has doubts.", "ωB97M-V": -25.0, "PW6B95-D3(BJ)": -24.5, "PBE0-D3(BJ)": -23.1, "r²SCAN-D4": -21.8}, {"member": "AlHF2 + AlH3 → AlH2F + AlH2F", "note": "Its own record has doubts.", "ωB97M-V": -3.6, "PW6B95-D3(BJ)": -3.6, "PBE0-D3(BJ)": -2.9, "r²SCAN-D4": -2.5}, {"member": "GaF3 + AlH3 → GaHF2 + AlH2F", "note": "Its own record has doubts.", "ωB97M-V": -137.6, "PW6B95-D3(BJ)": -136.3, "PBE0-D3(BJ)": -133.3, "r²SCAN-D4": -135.9}, {"member": "GaH2F + AlH3 → GaH3 + AlH2F", "ωB97M-V": -87.2, "PW6B95-D3(BJ)": -84.9, "PBE0-D3(BJ)": -84.5, "r²SCAN-D4": -85.9}, {"member": "GaHF2 + AlH3 → GaH2F + AlH2F", "note": "Its own record has doubts.", "ωB97M-V": -101.2, "PW6B95-D3(BJ)": -99.9, "PBE0-D3(BJ)": -98.2, "r²SCAN-D4": -99.7}, {"member": "HfF4 + AlH3 → HfHF3 + AlH2F", "note": "Its own record has doubts.", "ωB97M-V": 24.3, "PW6B95-D3(BJ)": 26.2, "PBE0-D3(BJ)": 28.7, "r²SCAN-D4": 30.8}, {"member": "HfH2F2 + AlH3 → HfH3F + AlH2F", "note": "Its own record has doubts.", "ωB97M-V": 53.8, "PW6B95-D3(BJ)": 55.0, "PBE0-D3(BJ)": 57.1, "r²SCAN-D4": 58.8}, {"member": "HfH3F + AlH3 → HfH4 + AlH2F", "note": "Its own record has doubts.", "ωB97M-V": 65.0, "PW6B95-D3(BJ)": 65.6, "PBE0-D3(BJ)": 67.8, "r²SCAN-D4": 69.8}, {"member": "HfHF3 + AlH3 → HfH2F2 + AlH2F", "note": "Its own record has doubts.", "ωB97M-V": 41.1, "PW6B95-D3(BJ)": 43.0, "PBE0-D3(BJ)": 45.2, "r²SCAN-D4": 47.0}, {"member": "InF3 + AlH3 → InHF2 + AlH2F", "note": "Its own record has doubts.", "ωB97M-V": -174.1, "PW6B95-D3(BJ)": -173.5, "PBE0-D3(BJ)": -171.4, "r²SCAN-D4": -173.3}, {"member": "InH2F + AlH3 → InH3 + AlH2F", "ωB97M-V": -112.0, "PW6B95-D3(BJ)": -108.8, "PBE0-D3(BJ)": -108.9, "r²SCAN-D4": -108.4}, {"member": "InHF2 + AlH3 → InH2F + AlH2F", "note": "Its own record has doubts.", "ωB97M-V": -134.3, "PW6B95-D3(BJ)": -133.2, "PBE0-D3(BJ)": -132.0, "r²SCAN-D4": -132.4}, {"member": "IrF6 + AlH3 → IrHF5 + AlH2F (IrF6 as a quartet) (IrHF5 as a quartet)", "note": "Its own record has doubts.", "ωB97M-V": -203.9, "PW6B95-D3(BJ)": -199.2, "PBE0-D3(BJ)": -194.5, "r²SCAN-D4": -183.5}, {"member": "IrHF5 + AlH3 → IrH2F4 + AlH2F (IrHF5 as a quartet)", "note": "Its own record has doubts.", "ωB97M-V": -345.8, "PW6B95-D3(BJ)": -325.9, "PBE0-D3(BJ)": -312.6, "r²SCAN-D4": -266.3}, {"member": "MoF5 + AlH3 → MoHF4 + AlH2F", "note": "Its own record has doubts.", "ωB97M-V": -102.3, "PW6B95-D3(BJ)": -99.1, "PBE0-D3(BJ)": -94.6, "r²SCAN-D4": -86.7}, {"member": "MoF6 + AlH3 → MoHF5 + AlH2F", "note": "Its own record has doubts.", "ωB97M-V": -76.1, "PW6B95-D3(BJ)": -73.8, "PBE0-D3(BJ)": -68.1, "r²SCAN-D4": -49.3}, {"member": "MoHF5 + AlH3 → MoH2F4 + AlH2F", "note": "Its own record has doubts.", "ωB97M-V": -141.5, "PW6B95-D3(BJ)": -134.5, "PBE0-D3(BJ)": -130.3, "r²SCAN-D4": -113.4}, {"member": "MoO2F2 + AlH3 → MoH(O)2F + AlH2F", "note": "Its own record has doubts.", "ωB97M-V": -66.5, "PW6B95-D3(BJ)": -62.4, "PBE0-D3(BJ)": -57.9, "r²SCAN-D4": -50.3}, {"member": "MoOF4 + AlH3 → MoH(O)F3 + AlH2F", "note": "Its own record has doubts.", "ωB97M-V": -80.0, "PW6B95-D3(BJ)": -76.7, "PBE0-D3(BJ)": -72.4, "r²SCAN-D4": -60.2}, {"member": "NbF5 + AlH3 → NbHF4 + AlH2F", "note": "Its own record has doubts.", "ωB97M-V": -29.1, "PW6B95-D3(BJ)": -28.5, "PBE0-D3(BJ)": -24.7, "r²SCAN-D4": -17.2}, {"member": "NbH2F3 + AlH3 → NbH3F2 + AlH2F", "note": "Its own record has doubts.", "ωB97M-V": -65.2, "PW6B95-D3(BJ)": -60.5, "PBE0-D3(BJ)": -60.8, "r²SCAN-D4": -46.4}, {"member": "NbH3F2 + AlH3 → NbH4F + AlH2F", "note": "Its own record has doubts.", "ωB97M-V": 41.1, "PW6B95-D3(BJ)": 42.3, "PBE0-D3(BJ)": 45.7, "r²SCAN-D4": 49.0}, {"member": "NbHF4 + AlH3 → NbH2F3 + AlH2F", "note": "Its own record has doubts.", "ωB97M-V": -15.2, "PW6B95-D3(BJ)": -15.6, "PBE0-D3(BJ)": -12.0, "r²SCAN-D4": -6.9}, {"member": "PtF6 + AlH3 → PtHF5 + AlH2F (PtF6 as a triplet) (PtHF5 as a triplet)", "note": "Its own record has doubts.", "ωB97M-V": -298.1, "PW6B95-D3(BJ)": -289.2, "PBE0-D3(BJ)": -281.9, "r²SCAN-D4": -262.9}, {"member": "PtH2F4 + AlH3 → PtH3F3 + AlH2F (PtH3F3 as a triplet)", "note": "Its own record has doubts.", "ωB97M-V": 70.8, "PBE0-D3(BJ)": 39.4, "r²SCAN-D4": -6.0}, {"member": "PtHF5 + AlH3 → PtH2F4 + AlH2F (PtHF5 as a triplet)", "note": "Its own record has doubts.", "ωB97M-V": -679.0, "PW6B95-D3(BJ)": -639.8, "PBE0-D3(BJ)": -619.9, "r²SCAN-D4": -539.6}, {"member": "ReF6 + AlH3 → ReHF5 + AlH2F", "note": "Its own record has doubts.", "ωB97M-V": -104.9, "PW6B95-D3(BJ)": -102.0, "PBE0-D3(BJ)": -97.9, "r²SCAN-D4": -85.8}, {"member": "RhF6 + AlH3 → RhHF5 + AlH2F (RhF6 as a quartet) (RhHF5 as a quartet)", "note": "Its own record has doubts.", "ωB97M-V": -261.0, "PW6B95-D3(BJ)": -248.0, "PBE0-D3(BJ)": -239.1, "r²SCAN-D4": -208.2}, {"member": "RuF5 + AlH3 → RuHF4 + AlH2F (RuF5 as a quartet) (RuHF4 as a quartet)", "note": "Its own record has doubts.", "ωB97M-V": -281.6, "PW6B95-D3(BJ)": -273.9, "PBE0-D3(BJ)": -268.5, "r²SCAN-D4": -250.8}, {"member": "RuH(O)F3 + AlH3 → RuH2(O)F2 + AlH2F", "note": "Its own record has doubts.", "ωB97M-V": -231.9, "PW6B95-D3(BJ)": -223.7, "PBE0-D3(BJ)": -220.9, "r²SCAN-D4": -204.4}, {"member": "RuH2(O)F2 + AlH3 → RuH3(O)F + AlH2F", "note": "Its own record has doubts.", "ωB97M-V": -221.2, "PW6B95-D3(BJ)": -216.9, "PBE0-D3(BJ)": -215.6, "r²SCAN-D4": -205.2}, {"member": "RuOF4 + AlH3 → RuH(O)F3 + AlH2F", "note": "Its own record has doubts.", "ωB97M-V": -229.2, "PW6B95-D3(BJ)": -222.7, "PBE0-D3(BJ)": -218.1, "r²SCAN-D4": -201.3}, {"member": "SiF4 + AlH3 → SiHF3 + AlH2F", "note": "Its own record has doubts.", "ωB97M-V": -44.6, "PW6B95-D3(BJ)": -45.9, "PBE0-D3(BJ)": -44.4, "r²SCAN-D4": -43.0}, {"member": "SiH2F2 + AlH3 → SiH3F + AlH2F", "note": "Its own record has doubts.", "ωB97M-V": -36.6, "PW6B95-D3(BJ)": -38.0, "PBE0-D3(BJ)": -37.7, "r²SCAN-D4": -37.9}, {"member": "SiHF3 + AlH3 → SiH2F2 + AlH2F", "note": "Its own record has doubts.", "ωB97M-V": -28.3, "PW6B95-D3(BJ)": -29.9, "PBE0-D3(BJ)": -28.9, "r²SCAN-D4": -28.0}, {"member": "TaF5 + AlH3 → TaHF4 + AlH2F", "note": "Its own record has doubts.", "ωB97M-V": -17.8, "PW6B95-D3(BJ)": -17.7, "PBE0-D3(BJ)": -14.9, "r²SCAN-D4": -9.7}, {"member": "TaH2F3 + AlH3 → TaH3F2 + AlH2F", "note": "Its own record has doubts.", "ωB97M-V": -20.0, "PW6B95-D3(BJ)": -17.7, "PBE0-D3(BJ)": -19.2, "r²SCAN-D4": -9.1}, {"member": "TaH3F2 + AlH3 → TaH4F + AlH2F", "note": "Its own record has doubts.", "ωB97M-V": 42.6, "PW6B95-D3(BJ)": 45.0, "PBE0-D3(BJ)": 48.2, "r²SCAN-D4": 51.5}, {"member": "TaHF4 + AlH3 → TaH2F3 + AlH2F", "note": "Its own record has doubts.", "ωB97M-V": -2.0, "PW6B95-D3(BJ)": -2.8, "PBE0-D3(BJ)": -0.5, "r²SCAN-D4": 3.4}, {"member": "TiF4 + AlH3 → TiHF3 + AlH2F", "note": "Its own record has doubts.", "ωB97M-V": 2.5, "PW6B95-D3(BJ)": 7.5, "PBE0-D3(BJ)": 13.4, "r²SCAN-D4": 20.7}, {"member": "TiH2F2 + AlH3 → TiH3F + AlH2F", "note": "Its own record has doubts.", "ωB97M-V": 42.2, "PW6B95-D3(BJ)": 45.3, "PBE0-D3(BJ)": 50.1, "r²SCAN-D4": 53.4}, {"member": "TiH3F + AlH3 → TiH4 + AlH2F", "note": "Its own record has doubts.", "ωB97M-V": 55.2, "PW6B95-D3(BJ)": 57.7, "PBE0-D3(BJ)": 62.4, "r²SCAN-D4": 65.5}, {"member": "TiHF3 + AlH3 → TiH2F2 + AlH2F", "note": "Its own record has doubts.", "ωB97M-V": 24.9, "PW6B95-D3(BJ)": 29.0, "PBE0-D3(BJ)": 34.3, "r²SCAN-D4": 39.5}, {"member": "WF6 + AlH3 → WHF5 + AlH2F", "note": "Its own record has doubts.", "ωB97M-V": -18.1, "PW6B95-D3(BJ)": -17.0, "PBE0-D3(BJ)": -13.3, "r²SCAN-D4": -4.0}, {"member": "WH(O)F3 + AlH3 → WH2(O)F2 + AlH2F", "note": "Its own record has doubts.", "ωB97M-V": -73.6, "PW6B95-D3(BJ)": -71.0, "PBE0-D3(BJ)": -69.2, "r²SCAN-D4": -58.7}, {"member": "WH2(O)F2 + AlH3 → WH3(O)F + AlH2F", "note": "Its own record has doubts.", "ωB97M-V": -97.4, "PW6B95-D3(BJ)": -95.6, "PBE0-D3(BJ)": -95.1, "r²SCAN-D4": -86.7}, {"member": "WH2F4 + AlH3 → WH3F3 + AlH2F", "note": "Its own record has doubts.", "ωB97M-V": -106.5, "PW6B95-D3(BJ)": -99.6, "PBE0-D3(BJ)": -98.5, "r²SCAN-D4": -84.5}, {"member": "WH3(O)F + AlH3 → WH4(O) + AlH2F", "note": "Its own record has doubts.", "ωB97M-V": 9.0, "PW6B95-D3(BJ)": 10.0, "PBE0-D3(BJ)": 12.1, "r²SCAN-D4": 15.3}, {"member": "WH3F3 + AlH3 → WH4F2 + AlH2F", "note": "Its own record has doubts.", "ωB97M-V": -64.5, "PW6B95-D3(BJ)": -67.9, "PBE0-D3(BJ)": -68.4, "r²SCAN-D4": -59.9}, {"member": "WHF5 + AlH3 → WH2F4 + AlH2F", "note": "Its own record has doubts.", "ωB97M-V": -99.8, "PW6B95-D3(BJ)": -99.1, "PBE0-D3(BJ)": -97.3, "r²SCAN-D4": -85.1}, {"member": "WOF4 + AlH3 → WH(O)F3 + AlH2F", "note": "Its own record has doubts.", "ωB97M-V": -56.8, "PW6B95-D3(BJ)": -54.9, "PBE0-D3(BJ)": -52.1, "r²SCAN-D4": -44.1}, {"member": "ZrF4 + AlH3 → ZrHF3 + AlH2F", "note": "Its own record has doubts.", "ωB97M-V": 30.0, "PW6B95-D3(BJ)": 32.0, "PBE0-D3(BJ)": 34.9, "r²SCAN-D4": 36.7}, {"member": "ZrH2F2 + AlH3 → ZrH3F + AlH2F", "note": "Its own record has doubts.", "ωB97M-V": 52.9, "PW6B95-D3(BJ)": 53.7, "PBE0-D3(BJ)": 56.3, "r²SCAN-D4": 57.9}, {"member": "ZrHF3 + AlH3 → ZrH2F2 + AlH2F", "note": "Its own record has doubts.", "ωB97M-V": 42.8, "PW6B95-D3(BJ)": 44.3, "PBE0-D3(BJ)": 47.1, "r²SCAN-D4": 48.7}], "agreement": {"margin": 4.0, "all methods": {"on_each_member's_sign": {"agree": 49, "disagree": 1, "too_close_to_tell": 4}, "on_each_pair's_order": {"agree": 1340, "disagree": 20, "too_close_to_tell": 71}}, "PBE0-D3(BJ) against ωB97M-V": {"on_each_member's_sign": {"agree": 51, "disagree": 0, "too_close_to_tell": 3}, "on_each_pair's_order": {"agree": 1367, "disagree": 9, "too_close_to_tell": 55}, "mean_difference": 6.19, "mean_absolute_difference_as_percent_of_the_mean_size": 7.5, "mean_absolute_difference_in_changes_between_members_as_percent_of_their_mean_size": 6.5}, "r²SCAN-D4 against ωB97M-V": {"on_each_member's_sign": {"agree": 49, "disagree": 1, "too_close_to_tell": 4}, "on_each_pair's_order": {"agree": 1341, "disagree": 20, "too_close_to_tell": 70}, "mean_difference": 14.2, "mean_absolute_difference_as_percent_of_the_mean_size": 16.9, "mean_absolute_difference_in_changes_between_members_as_percent_of_their_mean_size": 15.5}, "PW6B95-D3(BJ) against ωB97M-V": {"on_each_member's_sign": {"agree": 50, "disagree": 0, "too_close_to_tell": 3}, "on_each_pair's_order": {"agree": 1328, "disagree": 0, "too_close_to_tell": 50}, "mean_difference": 3.56, "mean_absolute_difference_as_percent_of_the_mean_size": 3.8, "mean_absolute_difference_in_changes_between_members_as_percent_of_their_mean_size": 3.7}}}, {"quantity": "the enthalpy of the fastest path's highest saddle over the free reactants at 298 K, in kJ/mol", "methods_and_checks": ["Single points in def2-TZVPD in PySCF, on ωB97X-D3(BJ) structures (or in a few cases ωB97X-V's) that the learned potential OrbMol-v2 proposed, with harmonic thermal terms. Each is one reaction of free molecules in the gas, which was listed by rule, and the pair may react faster in another way. Against measurements on small molecules, ωB97M-V missed three of our five marks. Its reaction enthalpies are off by 7 kJ/mol on average (8%) in 27 cases with no transition metal, which passed, and by 20 (24%) in 14 with one, which missed. Its 16 rates of abstraction are off threefold on average, which passed. Its 12 other rates are off twentyfold, and their changes between like cases by 106%, which missed. The worst are its only two of transition metals: Ti(NMe2)4 with NH3 is ten million times too slow, for no known reason, and Fe(CO)4 with H2, which changes spin, 20,000 times too fast. Its 20 activation energies are off by 7 kJ/mol (42%), which missed. In that order CCSD(T), which lacks that Ti case, is off by 6%, 16%, elevenfold, eightfold and 21%. Four more cases have no calculated rate. Nearly all the rates are of silanes and germanes, and none is of Mo, W, Ru, Rh or Ir, nor of an exchange between centres, a silylation, an addition to an oxo or a transfer of O."], "members": [{"member": "GaF3 + AlH3 → GaHF2 + AlH2F", "note": "Its own record has doubts.", "ωB97M-V": -185.2, "PW6B95-D3(BJ)": -180.6, "PBE0-D3(BJ)": -178.5, "r²SCAN-D4": -187.1}, {"member": "MoF6 + AlH3 → MoHF5 + AlH2F", "note": "Its own record has doubts.", "ωB97M-V": -3.9, "PW6B95-D3(BJ)": -9.8, "PBE0-D3(BJ)": -6.1, "r²SCAN-D4": -13.7}, {"member": "MoOF4 + AlH3 → MoH(O)F3 + AlH2F", "note": "Its own record has doubts.", "ωB97M-V": -120.6, "PW6B95-D3(BJ)": -122.3, "PBE0-D3(BJ)": -112.0, "r²SCAN-D4": -109.7}, {"member": "NbF5 + AlH3 → NbHF4 + AlH2F", "note": "Its own record has doubts.", "ωB97M-V": -87.3, "PW6B95-D3(BJ)": -93.2, "PBE0-D3(BJ)": -82.8, "r²SCAN-D4": -85.9}, {"member": "NbH2F3 + AlH3 → NbH3F2 + AlH2F", "note": "Its own record has doubts.", "ωB97M-V": -99.6, "PW6B95-D3(BJ)": -108.6, "PBE0-D3(BJ)": -108.3, "r²SCAN-D4": -108.1}, {"member": "ReF6 + AlH3 → ReHF5 + AlH2F", "note": "Its own record has doubts.", "ωB97M-V": -4.7, "PW6B95-D3(BJ)": -12.6, "PBE0-D3(BJ)": -7.7, "r²SCAN-D4": -19.3}, {"member": "RuF5 + AlH3 → RuHF4 + AlH2F (RuF5 as a quartet) (RuHF4 as a quartet)", "note": "Its own record has doubts.", "ωB97M-V": -33.1, "PW6B95-D3(BJ)": -43.0, "PBE0-D3(BJ)": -38.7, "r²SCAN-D4": -50.6}, {"member": "RuOF4 + AlH3 → RuH(O)F3 + AlH2F", "note": "Its own record has doubts.", "ωB97M-V": -44.8, "PW6B95-D3(BJ)": -51.1, "PBE0-D3(BJ)": -47.4, "r²SCAN-D4": -59.8}, {"member": "SiF4 + AlH3 → SiHF3 + AlH2F", "note": "Its own record has doubts.", "ωB97M-V": -7.9, "PW6B95-D3(BJ)": -14.6, "PBE0-D3(BJ)": -12.3, "r²SCAN-D4": -17.3}, {"member": "SiH2F2 + AlH3 → SiH3F + AlH2F", "note": "Its own record has doubts.", "ωB97M-V": -11.0, "PW6B95-D3(BJ)": -18.6, "PBE0-D3(BJ)": -18.2, "r²SCAN-D4": -23.2}, {"member": "SiHF3 + AlH3 → SiH2F2 + AlH2F", "note": "Its own record has doubts.", "ωB97M-V": -2.3, "PW6B95-D3(BJ)": -8.5, "PBE0-D3(BJ)": -7.7, "r²SCAN-D4": -11.7}, {"member": "TiF4 + AlH3 → TiHF3 + AlH2F", "note": "Its own record has doubts.", "ωB97M-V": -60.3, "PW6B95-D3(BJ)": -68.9, "PBE0-D3(BJ)": -65.5, "r²SCAN-D4": -70.1}, {"member": "WF6 + AlH3 → WHF5 + AlH2F", "note": "Its own record has doubts.", "ωB97M-V": 2.8, "PW6B95-D3(BJ)": -2.1, "PBE0-D3(BJ)": 1.7, "r²SCAN-D4": -5.2}, {"member": "WH(O)F3 + AlH3 → WH2(O)F2 + AlH2F", "note": "Its own record has doubts.", "ωB97M-V": -86.9, "PW6B95-D3(BJ)": -84.9, "PBE0-D3(BJ)": -83.5, "r²SCAN-D4": -84.9}, {"member": "WHF5 + AlH3 → WH2F4 + AlH2F", "note": "Its own record has doubts.", "ωB97M-V": -153.7, "PW6B95-D3(BJ)": -159.5, "PBE0-D3(BJ)": -151.0, "r²SCAN-D4": -146.9}, {"member": "WOF4 + AlH3 → WH(O)F3 + AlH2F", "note": "Its own record has doubts.", "ωB97M-V": -109.9, "PW6B95-D3(BJ)": -108.9, "PBE0-D3(BJ)": -100.2, "r²SCAN-D4": -99.6}], "agreement": {"margin": 4.0, "all methods": {"on_each_member's_sign": {"agree": 13, "disagree": 0, "too_close_to_tell": 3}, "on_each_pair's_order": {"agree": 110, "disagree": 1, "too_close_to_tell": 9}}, "PW6B95-D3(BJ) against ωB97M-V": {"on_each_member's_sign": {"agree": 13, "disagree": 0, "too_close_to_tell": 3}, "on_each_pair's_order": {"agree": 112, "disagree": 0, "too_close_to_tell": 8}, "mean_difference": -4.93, "mean_absolute_difference_as_percent_of_the_mean_size": 9.3, "mean_absolute_difference_in_changes_between_members_as_percent_of_their_mean_size": 6.7}, "PBE0-D3(BJ) against ωB97M-V": {"on_each_member's_sign": {"agree": 13, "disagree": 0, "too_close_to_tell": 3}, "on_each_pair's_order": {"agree": 111, "disagree": 1, "too_close_to_tell": 8}, "mean_difference": -0.613, "mean_absolute_difference_as_percent_of_the_mean_size": 8.0, "mean_absolute_difference_in_changes_between_members_as_percent_of_their_mean_size": 9.8}, "r²SCAN-D4 against ωB97M-V": {"on_each_member's_sign": {"agree": 13, "disagree": 0, "too_close_to_tell": 3}, "on_each_pair's_order": {"agree": 110, "disagree": 1, "too_close_to_tell": 9}, "mean_difference": -5.29, "mean_absolute_difference_as_percent_of_the_mean_size": 14.5, "mean_absolute_difference_in_changes_between_members_as_percent_of_their_mean_size": 15.1}}}]}